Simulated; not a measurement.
{"formula": "CaAlAtO6", "space_group": "P-31c", "property": "band gap", "method": {"name": "HSE06, without phonons or spin–orbit coupling, but for the values that name the coupling", "program": "dft", "known_error": "In our tests on 150 semiconductors to which it gave 1 to 4 eV, HSE06 missed the measured gap by 0.3 eV on average, and was up to about 1 eV too narrow in ionic ones."}, "notes": ["HSE06's band edges were sought on its k-mesh, at points where the ground state's bands lie at or near their edges, and where its own levels pointed to a narrower gap. So a place that symmetry doesn't fix is usually taken from those bands, and is only rough.", "The change that spin–orbit coupling makes to the gap is from HSE06 made self-consistent with it.", "Coordinates of k are in the reciprocal axes of the conventional cell.", "The remaining notes are on the crystal's structure and ground state.", "Nearly all the compounds of At from which the hull is built are copies of like elements' compounds, so a missing competing phase is likelier than usual.", "Spin–orbit coupling, left out unless a result names it, is strong in At. In our r²SCAN tests it raised four astatides' formation energies by 0.2 eV per At atom, lowered KAtF₄'s by as much, and narrowed the astatides' gaps by up to 0.9 eV."], "structure": {"cell": {"a": 5.135, "c": 10.161}, "sites": [["Ca", "2b", 0, 0, 0], ["Al", "2c", "1/3", "2/3", 0.25], ["At", "2d", "2/3", "1/3", 0.25], ["O", "12i", 0.0118, 0.377, 0.1431]], "relaxed_in": "r²SCAN", "starting_structure": "a guess, made by putting other elements into another crystal's structure, with its cell estimated from like compounds, by learned potentials and a fit to DFT's volumes"}, "values": {"band_gap_eV": 3.02, "gap_type": "indirect", "valence_top_at": "near k = (0.33, 0.29, 0.5)", "conduction_bottom_at": "Γ", "least_direct_gap_eV": 3.13, "least_direct_gap_at": "Γ", "band_gap_with_spin_orbit_eV": 3.07, "least_direct_gap_with_spin_orbit_eV": 3.17}, "ground_state": {"method": "r²SCAN", "program": "dft", "energy_above_hull_meV_per_atom": 63, "band_gap_eV": 1.91, "band_gap_with_spin_orbit_eV": 1.96, "magnetic_order": "none"}, "run_times": {"this_property": ["HSE06 single point with band energies, 2 runs (18 atoms): 45 s (48 k-points, bands at 4 k-points) and 47 s (32 k-points, bands at 1 k-point) on 16 vCPUs (Intel Xeon).", "HSE06+SOC single point with band energies (18 atoms, 32 k-points, bands at 1 k-point): 4.0 min on 32 vCPUs (Intel Xeon).", "Together these used 2.6 vCPU-hours."]}}